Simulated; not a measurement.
{"series": "Metals in amorphous TiO₂", "what_changes": "the metal", "about": "These values are gathered from the members' own records, and the series may have further members that aren't given here. A pair of members is compared in the methods that have both. The methods disagree on it if two put it in opposite orders, each by more than any stated margin, and it's otherwise too close to tell if one is within that margin. Signs are counted likewise. A percentage is null where the mean size is within the margin. Agreement between methods doesn't show that they're right.", "quantities": [{"quantity": "the energy of solution from its own crystal, at the stablest charge with the Fermi level at mid-gap, in eV", "methods_and_checks": ["Plane-wave PAW DFT, at Γ, as means over one to four periodic amorphous cells. The cells were quenched by a learned potential, or built by bond switching with an assumed chemistry and annealed by one, and then relaxed by DFT. r²SCAN found the structures. The other methods are single points at its lowest sites and its one or two highest tops, and may themselves prefer others. DD-PBE0 is PBE0 with 1/ε∞ of exact exchange. The guest is one added atom, and a charge is the whole cell's. No energy of solution was checked against a measurement. Mid-gap is at another absolute energy in each film. A missed site leaves an energy too high, most often for a metal that reacts with the film."], "members": [{"member": "Li", "note": "Its charge is +1. r²SCAN's cells give -3.76, -3.92 and -3.70.", "r²SCAN": -3.79, "r²SCAN+rVV10": -3.86, "PBEsol": -3.54}, {"member": "Be", "note": "Its charge is +2. r²SCAN's cells give -5.12, -5.11 and -5.11.", "r²SCAN": -5.11, "r²SCAN+rVV10": -5.15, "PBEsol": -4.74}, {"member": "Na", "note": "Its charge is +1. r²SCAN's cells give -3.57, -3.56 and -3.03.", "r²SCAN": -3.38, "r²SCAN+rVV10": -3.5, "PBEsol": -3.08}, {"member": "Mg", "r²SCAN": -5.65, "r²SCAN+rVV10": -5.76, "PBEsol": -5.18}, {"member": "Al", "note": "Its charge is +3. r²SCAN's cells give -6.78, -7.02 and -7.07.", "r²SCAN": -6.96, "r²SCAN+rVV10": -7.05, "PBEsol": -6.37}, {"member": "K", "note": "Its charge is +1. r²SCAN's cells give -3.58, -3.65 and -2.83.", "r²SCAN": -3.35, "r²SCAN+rVV10": -3.6, "PBEsol": -3.13}, {"member": "Ca", "note": "Its charge is +2. r²SCAN's cells give -6.96, -7.02 and -7.57.", "r²SCAN": -7.18, "r²SCAN+rVV10": -7.39, "PBEsol": -6.83}, {"member": "Sc", "note": "Its charge is +3. r²SCAN's cells give -8.15, -9.15 and -8.80. Some have doubts on their site or state.", "r²SCAN": -8.7, "r²SCAN+rVV10": -8.87, "PBEsol": -8.08}, {"member": "Ti", "note": "Its charge is +4. r²SCAN's cells give -7.99, -7.95 and -8.19.", "r²SCAN": -8.04, "r²SCAN+rVV10": -8.18, "PBEsol": -7.39}, {"member": "V", "note": "Its charge is +5. r²SCAN's cells give -6.91, -6.75 and -6.20.", "r²SCAN": -6.62, "r²SCAN+rVV10": -6.69, "PBEsol": -5.99}, {"member": "Cr", "note": "Its charge is +3 in r²SCAN and r²SCAN+rVV10; +4 in PBEsol. r²SCAN's cells give -4.39, -4.81 and -4.66.", "r²SCAN": -4.62, "r²SCAN+rVV10": -4.72, "PBEsol": -3.47}, {"member": "Mn", "note": "Its charge is +3. r²SCAN's cells give -3.95, -4.13 and -4.22.", "r²SCAN": -4.1, "r²SCAN+rVV10": -4.21, "PBEsol": -2.99}, {"member": "Fe", "note": "Its charge is +3. r²SCAN's cells give -2.67, -2.99 and -2.94.", "r²SCAN": -2.87, "r²SCAN+rVV10": -2.95, "PBEsol": -1.75}, {"member": "Co", "note": "Its charge is +2 in r²SCAN and r²SCAN+rVV10; +3 in PBEsol. r²SCAN's cells give -1.63, -2.07 and -1.94.", "r²SCAN": -1.88, "r²SCAN+rVV10": -1.96, "PBEsol": -0.54}, {"member": "Ni", "note": "Its charge is +2. r²SCAN's cells give -1.56, -1.95 and -1.63.", "r²SCAN": -1.71, "r²SCAN+rVV10": -1.8, "PBEsol": -0.45}, {"member": "Cu", "note": "Its charge is +2. r²SCAN's cells give -0.65, -1.11 and -0.70.", "r²SCAN": -0.82, "r²SCAN+rVV10": -0.92, "PBEsol": -0.27}, {"member": "Zn", "r²SCAN": -2.85, "r²SCAN+rVV10": -2.96, "PBEsol": -2.43}, {"member": "Ga", "r²SCAN": -3.92, "r²SCAN+rVV10": -4.06, "PBEsol": -3.52}, {"member": "Ge", "note": "Its charge is +4. r²SCAN's cells give -3.15, -3.45 and -3.36.", "r²SCAN": -3.32, "r²SCAN+rVV10": -3.49, "PBEsol": -3.06}, {"member": "Rb", "note": "Its charge is +1. r²SCAN's cells give -3.25, -3.38 and -2.34.", "r²SCAN": -2.99, "r²SCAN+rVV10": -3.32, "PBEsol": -2.86}, {"member": "Sr", "note": "Its charge is +2. r²SCAN's cells give -6.79, -6.91 and -7.47.", "r²SCAN": -7.05, "r²SCAN+rVV10": -7.33, "PBEsol": -6.67}, {"member": "Y", "note": "Its charge is +3. r²SCAN's cells give -8.86, -9.82 and -9.80. Some have doubts on their site or state.", "r²SCAN": -9.49, "r²SCAN+rVV10": -9.71, "PBEsol": -8.88}, {"member": "Zr", "note": "Its charge is +4. r²SCAN's cells give -9.39, -9.72 and -9.84.", "r²SCAN": -9.65, "r²SCAN+rVV10": -9.83, "PBEsol": -8.92}, {"member": "Nb", "note": "Its charge is +5. r²SCAN's cells give -7.91, -7.83 and -8.27.", "r²SCAN": -8.0, "r²SCAN+rVV10": -8.13, "PBEsol": -7.31}, {"member": "Mo", "note": "Its charge is +6. r²SCAN's cells give -5.64, -5.06 and -5.00.", "r²SCAN": -5.24, "r²SCAN+rVV10": -5.31, "PBEsol": -4.69}, {"member": "Ru", "note": "Its charge is +4. r²SCAN's cells give -0.62, -0.88 and -1.09.", "r²SCAN": -0.86, "r²SCAN+rVV10": -0.95, "PBEsol": -0.12}, {"member": "Rh", "note": "Its charge is +3. r²SCAN's cells give -0.59, -0.85 and -0.34.", "r²SCAN+rVV10": -0.69, "PBEsol": -0.16}, {"member": "Pd", "note": "Its charge is +2. r²SCAN's cells give 0.14, -0.27 and 0.08.", "r²SCAN": -0.01, "r²SCAN+rVV10": -0.12, "PBEsol": 0.14}, {"member": "Ag", "note": "Its charge is +1. r²SCAN's cells give -0.37, -0.22 and 0.09.", "r²SCAN": -0.17, "r²SCAN+rVV10": -0.3, "PBEsol": 0.2}, {"member": "Cd", "note": "Its charge is +2. r²SCAN's cells give -2.51, -2.47 and -2.85.", "r²SCAN": -2.61, "r²SCAN+rVV10": -2.78, "PBEsol": -2.15}, {"member": "In", "note": "Its charge is +3. r²SCAN's cells give -3.26, -3.55 and -3.97. Some have doubts on their site or state.", "r²SCAN": -3.59, "r²SCAN+rVV10": -3.8, "PBEsol": -2.95}, {"member": "Sn", "note": "Its charge is +4. r²SCAN's cells give -3.45, -3.51 and -3.88.", "r²SCAN": -3.61, "r²SCAN+rVV10": -3.83, "PBEsol": -3.1}, {"member": "Sb", "note": "Its charge is +3. r²SCAN's cells give -2.13, -3.01 and -2.85. Some have doubts on their site or state.", "r²SCAN": -2.66, "r²SCAN+rVV10": -2.9, "PBEsol": -2.64}, {"member": "Cs", "note": "Its charge is +1. r²SCAN's cells give -2.46, -2.86 and -2.07.", "r²SCAN": -2.46, "r²SCAN+rVV10": -2.91, "PBEsol": -2.41}, {"member": "Ba", "note": "Its charge is +2. r²SCAN's cells give -6.59, -6.81 and -7.89.", "r²SCAN": -7.1, "r²SCAN+rVV10": -7.47, "PBEsol": -6.67}, {"member": "La", "note": "Its charge is +3. r²SCAN's cells give -8.92, -9.71 and -9.87. Some have doubts on their site or state.", "r²SCAN": -9.5, "r²SCAN+rVV10": -9.77, "PBEsol": -8.9}, {"member": "Hf", "note": "Its charge is +4. r²SCAN's cells give -9.46, -9.79 and -10.06.", "r²SCAN": -9.77, "r²SCAN+rVV10": -9.96, "PBEsol": -8.96}, {"member": "W", "note": "Its charge is +6. r²SCAN's cells give -6.41, -6.35 and -5.94.", "r²SCAN": -6.24, "r²SCAN+rVV10": -6.29, "PBEsol": -5.56}, {"member": "Re", "note": "Its charge is +6. r²SCAN's cells give -3.76, -5.76 and -4.17. Some have doubts on their site or state.", "r²SCAN": -4.56, "r²SCAN+rVV10": -4.6, "PBEsol": -3.87}, {"member": "Os", "note": "Its charge is +4. r²SCAN's cells give -0.09, -0.81 and -0.60.", "r²SCAN": -0.5, "r²SCAN+rVV10": -0.56, "PBEsol": 0.02}, {"member": "Ir", "note": "Its charge is +3. r²SCAN's cells give 0.18, -0.13 and 0.18.", "r²SCAN": 0.08, "r²SCAN+rVV10": 0.01, "PBEsol": 0.4}, {"member": "Pt", "note": "Its charge is +2. r²SCAN's cells give 0.40, 0.30 and 0.31.", "r²SCAN+rVV10": 0.26, "PBEsol": 0.52}, {"member": "Au", "note": "Its charge is +1. r²SCAN's cells give 0.45, 0.85 and 0.89.", "r²SCAN": 0.73, "r²SCAN+rVV10": 0.61, "PBEsol": 0.9}, {"member": "Tl", "note": "Its charge is +1. r²SCAN's cells give -1.12, -1.97 and -0.82. Some have doubts on their site or state.", "r²SCAN": -1.31, "r²SCAN+rVV10": -1.55, "PBEsol": -1.18}, {"member": "Pb", "note": "Its charge is +2. r²SCAN's cells give -2.31, -3.09 and -2.80. Some have doubts on their site or state.", "r²SCAN": -2.74, "r²SCAN+rVV10": -2.97, "PBEsol": -2.5}, {"member": "Bi", "note": "Its charge is +3. r²SCAN's cells give -2.54, -3.20 and -2.87. Some have doubts on their site or state.", "r²SCAN": -2.87, "r²SCAN+rVV10": -3.16, "PBEsol": -2.73}]}, {"quantity": "the energy of solution from the free atom, at the stablest charge with the Fermi level at mid-gap, in eV", "methods_and_checks": ["Plane-wave PAW DFT, at Γ, as means over one to four periodic amorphous cells. The cells were quenched by a learned potential, or built by bond switching with an assumed chemistry and annealed by one, and then relaxed by DFT. r²SCAN found the structures. The other methods are single points at its lowest sites and its one or two highest tops, and may themselves prefer others. DD-PBE0 is PBE0 with 1/ε∞ of exact exchange. The guest is one added atom, and a charge is the whole cell's. No energy of solution was checked against a measurement. Mid-gap is at another absolute energy in each film. A missed site leaves an energy too high, most often for a metal that reacts with the film."], "members": [{"member": "Li", "note": "Its charge is +1. r²SCAN's cells give -5.34, -5.49 and -5.28.", "r²SCAN": -5.37, "r²SCAN+rVV10": -5.48, "PBEsol": -5.22, "HSE06": -5.35, "DD-PBE0": -5.27}, {"member": "Be", "note": "Its charge is +2. r²SCAN's cells give -8.92, -8.90 and -8.91.", "r²SCAN": -8.91, "r²SCAN+rVV10": -9.04, "PBEsol": -8.72, "HSE06": -9.09, "DD-PBE0": -8.88}, {"member": "Na", "note": "Its charge is +1. r²SCAN's cells give -4.64, -4.63 and -4.10.", "r²SCAN": -4.46, "r²SCAN+rVV10": -4.64, "HSE06": -4.36, "DD-PBE0": -4.25}, {"member": "Mg", "r²SCAN": -7.36, "r²SCAN+rVV10": -7.58, "PBEsol": -6.9, "HSE06": -7.25, "DD-PBE0": -7.04}, {"member": "Al", "note": "Its charge is +3. r²SCAN's cells give -10.37, -10.61 and -10.66.", "r²SCAN": -10.55, "r²SCAN+rVV10": -10.79, "PBEsol": -10.18, "HSE06": -10.67, "DD-PBE0": -10.36}, {"member": "K", "note": "Its charge is +1. r²SCAN's cells give -4.42, -4.50 and -3.67.", "r²SCAN": -4.2, "r²SCAN+rVV10": -4.52, "PBEsol": -4.06, "HSE06": -4.01, "DD-PBE0": -3.9}, {"member": "Ca", "note": "Its charge is +2. r²SCAN's cells give -9.07, -9.13 and -9.67.", "r²SCAN": -9.29, "r²SCAN+rVV10": -9.63, "PBEsol": -8.94, "HSE06": -8.98, "DD-PBE0": -8.79}, {"member": "Sc", "note": "Its charge is +3. r²SCAN's cells give -12.16, -13.16 and -12.81. Some have doubts on their site or state.", "r²SCAN": -12.71, "r²SCAN+rVV10": -13.06, "PBEsol": -12.61, "HSE06": -12.63, "DD-PBE0": -12.41}, {"member": "Ti", "note": "Its charge is +4. r²SCAN's cells give -12.63, -12.59 and -12.84.", "r²SCAN": -12.69, "r²SCAN+rVV10": -13.05, "PBEsol": -13.21, "HSE06": -12.56, "DD-PBE0": -12.53}, {"member": "V", "note": "Its charge is +5. r²SCAN's cells give -11.56, -11.39 and -10.85.", "r²SCAN": -11.27, "r²SCAN+rVV10": -11.6, "PBEsol": -11.96, "HSE06": -10.72, "DD-PBE0": -10.83}, {"member": "Cr", "note": "Its charge is +3 in r²SCAN, r²SCAN+rVV10, HSE06 and DD-PBE0; +4 in PBEsol. r²SCAN's cells give -7.88, -8.30 and -8.15.", "r²SCAN": -8.11, "r²SCAN+rVV10": -8.47, "PBEsol": -8.22, "HSE06": -7.79, "DD-PBE0": -7.67}, {"member": "Mn", "note": "Its charge is +3. r²SCAN's cells give -7.17, -7.35 and -7.44.", "r²SCAN": -7.32, "r²SCAN+rVV10": -7.66, "PBEsol": -7.55, "HSE06": -6.82, "DD-PBE0": -6.77}, {"member": "Fe", "note": "Its charge is +3. r²SCAN's cells give -7.30, -7.62 and -7.56.", "r²SCAN": -7.49, "r²SCAN+rVV10": -7.83, "PBEsol": -7.41, "HSE06": -7.09, "DD-PBE0": -6.93}, {"member": "Co", "note": "Its charge is +2 in r²SCAN, r²SCAN+rVV10, HSE06 and DD-PBE0; +3 in PBEsol. r²SCAN's cells give -6.26, -6.69 and -6.57.", "r²SCAN": -6.51, "r²SCAN+rVV10": -6.85, "PBEsol": -6.36, "HSE06": -6.21, "DD-PBE0": -6.1}, {"member": "Ni", "note": "Its charge is +2. r²SCAN's cells give -6.15, -6.54 and -6.23.", "r²SCAN": -6.3, "r²SCAN+rVV10": -6.65, "PBEsol": -5.91, "HSE06": -5.89, "DD-PBE0": -5.66}, {"member": "Cu", "note": "Its charge is +2. r²SCAN's cells give -4.55, -5.01 and -4.60.", "r²SCAN": -4.72, "r²SCAN+rVV10": -5.06, "PBEsol": -4.35, "HSE06": -4.27, "DD-PBE0": -4.06}, {"member": "Zn", "r²SCAN": -4.33, "r²SCAN+rVV10": -4.64, "PBEsol": -4.01, "HSE06": -4.27, "DD-PBE0": -4.0}, {"member": "Ga", "note": "Its charge is +3. r²SCAN's cells give -6.52, -6.89 and -6.88.", "r²SCAN": -6.76, "r²SCAN+rVV10": -7.09, "PBEsol": -6.58, "HSE06": -6.9, "DD-PBE0": -6.57}, {"member": "Ge", "note": "Its charge is +4. r²SCAN's cells give -7.02, -7.33 and -7.23.", "r²SCAN": -7.2, "r²SCAN+rVV10": -7.55, "PBEsol": -7.21, "HSE06": -7.51, "DD-PBE0": -7.18}, {"member": "Rb", "note": "Its charge is +1. r²SCAN's cells give -3.99, -4.12 and -3.09.", "r²SCAN": -3.73, "r²SCAN+rVV10": -4.14, "PBEsol": -3.69, "HSE06": -3.55, "DD-PBE0": -3.41}, {"member": "Sr", "note": "Its charge is +2. r²SCAN's cells give -8.62, -8.74 and -9.30.", "r²SCAN": -8.88, "r²SCAN+rVV10": -9.31, "PBEsol": -8.48, "HSE06": -8.58, "DD-PBE0": -8.37}, {"member": "Y", "note": "Its charge is +3. r²SCAN's cells give -12.97, -13.93 and -13.92. Some have doubts on their site or state.", "r²SCAN": -13.6, "r²SCAN+rVV10": -14.04, "PBEsol": -13.49, "HSE06": -13.75, "DD-PBE0": -13.44}, {"member": "Zr", "note": "Its charge is +4. r²SCAN's cells give -15.06, -15.39 and -15.51.", "r²SCAN": -15.32, "r²SCAN+rVV10": -15.78, "PBEsol": -15.71, "HSE06": -15.73, "DD-PBE0": -15.45}, {"member": "Nb", "note": "Its charge is +5. r²SCAN's cells give -14.33, -14.26 and -14.69.", "r²SCAN": -14.42, "r²SCAN+rVV10": -14.89, "PBEsol": -15.01, "HSE06": -14.69, "DD-PBE0": -14.48}, {"member": "Mo", "note": "Its charge is +6. r²SCAN's cells give -11.26, -10.68 and -10.62.", "r²SCAN": -10.85, "r²SCAN+rVV10": -11.29, "PBEsol": -11.81, "HSE06": -10.88, "DD-PBE0": -10.86}, {"member": "Ru", "note": "Its charge is +4. r²SCAN's cells give -6.90, -7.15 and -7.36.", "r²SCAN": -7.14, "r²SCAN+rVV10": -7.62, "PBEsol": -7.89, "HSE06": -6.67, "DD-PBE0": -6.66}, {"member": "Rh", "note": "Its charge is +3. r²SCAN's cells give -5.99, -6.26 and -5.75.", "r²SCAN": -6.0, "r²SCAN+rVV10": -6.47, "PBEsol": -6.83, "HSE06": -5.53, "DD-PBE0": -5.53}, {"member": "Pd", "note": "Its charge is +2. r²SCAN's cells give -3.95, -4.36 and -4.01.", "r²SCAN": -4.11, "r²SCAN+rVV10": -4.56, "PBEsol": -4.3, "HSE06": -3.38, "DD-PBE0": -3.32}, {"member": "Ag", "note": "Its charge is +1. r²SCAN's cells give -3.24, -3.09 and -2.78.", "r²SCAN": -3.04, "r²SCAN+rVV10": -3.47, "PBEsol": -2.88, "HSE06": -2.57, "DD-PBE0": -2.48}, {"member": "Cd", "note": "Its charge is +2. r²SCAN's cells give -3.58, -3.54 and -3.92.", "r²SCAN": -3.68, "r²SCAN+rVV10": -4.12, "PBEsol": -3.35, "HSE06": -3.49, "DD-PBE0": -3.24}, {"member": "In", "note": "Its charge is +3. r²SCAN's cells give -5.66, -5.95 and -6.37. Some have doubts on their site or state.", "r²SCAN": -5.99, "r²SCAN+rVV10": -6.44, "PBEsol": -5.68, "HSE06": -5.97, "DD-PBE0": -5.67}, {"member": "Sn", "note": "Its charge is +4. r²SCAN's cells give -6.57, -6.64 and -7.01.", "r²SCAN": -6.74, "r²SCAN+rVV10": -7.22, "PBEsol": -6.67, "HSE06": -6.85, "DD-PBE0": -6.56}, {"member": "Sb", "note": "Its charge is +3. r²SCAN's cells give -4.67, -5.55 and -5.39. Some have doubts on their site or state.", "r²SCAN": -5.2, "r²SCAN+rVV10": -5.69, "PBEsol": -5.74, "HSE06": -5.5, "DD-PBE0": -5.29}, {"member": "Cs", "note": "Its charge is +1. r²SCAN's cells give -3.13, -3.53 and -2.74.", "r²SCAN": -3.14, "r²SCAN+rVV10": -3.68, "PBEsol": -3.19, "HSE06": -2.92, "DD-PBE0": -2.77}, {"member": "Ba", "note": "Its charge is +2. r²SCAN's cells give -8.60, -8.82 and -9.91.", "r²SCAN": -9.11, "r²SCAN+rVV10": -9.67, "PBEsol": -8.79, "HSE06": -8.81, "DD-PBE0": -8.59}, {"member": "La", "note": "Its charge is +3. r²SCAN's cells give -12.85, -13.64 and -13.80. Some have doubts on their site or state.", "r²SCAN": -13.43, "r²SCAN+rVV10": -13.98, "PBEsol": -13.64, "HSE06": -13.68, "DD-PBE0": -13.39}, {"member": "Hf", "note": "Its charge is +4. r²SCAN's cells give -15.83, -16.15 and -16.43.", "r²SCAN": -16.13, "r²SCAN+rVV10": -16.65, "PBEsol": -16.02, "HSE06": -16.09, "DD-PBE0": -15.82}, {"member": "W", "note": "Its charge is +6. r²SCAN's cells give -14.34, -14.28 and -13.87.", "r²SCAN": -14.16, "r²SCAN+rVV10": -14.65, "PBEsol": -14.71, "HSE06": -14.36, "DD-PBE0": -14.22}, {"member": "Re", "note": "Its charge is +6. r²SCAN's cells give -11.26, -13.26 and -11.68. Some have doubts on their site or state.", "r²SCAN": -12.07, "r²SCAN+rVV10": -12.56, "PBEsol": -12.65, "HSE06": -11.9, "DD-PBE0": -11.81}, {"member": "Os", "note": "Its charge is +4. r²SCAN's cells give -8.18, -8.90 and -8.69.", "r²SCAN": -8.59, "r²SCAN+rVV10": -9.12, "PBEsol": -9.44, "HSE06": -8.39, "DD-PBE0": -8.29}, {"member": "Ir", "note": "Its charge is +3. r²SCAN's cells give -6.92, -7.23 and -6.93.", "r²SCAN": -7.03, "r²SCAN+rVV10": -7.56, "PBEsol": -7.98, "HSE06": -6.84, "DD-PBE0": -6.77}, {"member": "Pt", "note": "Its charge is +2. r²SCAN's cells give -5.27, -5.37 and -5.35.", "r²SCAN": -5.33, "r²SCAN+rVV10": -5.85, "PBEsol": -5.9, "HSE06": -4.85, "DD-PBE0": -4.79}, {"member": "Au", "note": "Its charge is +1. r²SCAN's cells give -2.97, -2.58 and -2.54.", "r²SCAN": -2.7, "r²SCAN+rVV10": -3.21, "PBEsol": -2.83, "HSE06": -2.13, "DD-PBE0": -2.07}, {"member": "Tl", "note": "Its charge is +1. r²SCAN's cells give -3.20, -4.06 and -2.90. Some have doubts on their site or state.", "r²SCAN": -3.39, "r²SCAN+rVV10": -3.9, "PBEsol": -3.56, "HSE06": -3.16, "DD-PBE0": -3.05}, {"member": "Pb", "note": "Its charge is +2. r²SCAN's cells give -5.13, -5.91 and -5.62. Some have doubts on their site or state.", "r²SCAN": -5.55, "r²SCAN+rVV10": -6.07, "PBEsol": -5.85, "DD-PBE0": -5.41}, {"member": "Bi", "note": "Its charge is +3. r²SCAN's cells give -4.82, -5.48 and -5.15. Some have doubts on their site or state.", "r²SCAN": -5.15, "r²SCAN+rVV10": -5.71, "PBEsol": -5.63, "HSE06": -5.36, "DD-PBE0": -5.19}]}]}